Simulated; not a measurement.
{"material": "amorphous Si₃₉Mg₂₈La₁₇Al₁₆ oxide", "family": "silicate, aluminate and oxynitride glasses", "design": {"Al": 16, "Mg": 28, "Sr": 0, "La": 17, "Y": 0, "Sc": 0, "Ta": 0, "Ti": 0, "nitrogen": 0}, "nominal_atomic_percent": {"Si": 15.26, "Mg": 10.96, "La": 6.65, "Al": 6.26, "O": 60.86}, "method": "One small cell of this glass, which a learned potential quenched from the melt. r²SCAN in the DFT code relaxed the atoms without spin, in a cell whose volume the potential had set, and HSE06 was run on the result. A gap lies between a cell's highest filled and lowest empty levels at Γ, so tail and defect states count. The formation energy is from the elements' crystals and O₂ and N₂ molecules, with no correction. The quench is many orders of magnitude faster than any real melt's, and the glass has no hydrogen or pores, so a deposited film may be denser or lighter. This composition may crystallise or unmix when it is really melted.", "check_against_measurements": "None of these values has been checked against measurements.", "atoms_in_the_cell": {"Al": 4, "La": 6, "Mg": 9, "O": 48, "Si": 12}, "shows_crystalline_order": false, "formation_energy_ev_per_atom": -3.137, "r2scan_gap_ev": 4.322, "hse06_gap_ev": 5.501, "relaxation": {"converged": true, "steps": 7, "energy_change_ev": -0.106, "largest_force_left_ev_per_angstrom": 0.049}, "structure_from_the_learned_potential": {"cubic_cell_side_angstrom": 10.209, "positions_angstrom": {"Al": [[4.66, 4.602, 6.179], [5.902, 3.187, 8.11], [1.95, 8.175, 9.753], [5.042, 4.244, 0.924]], "La": [[7.054, 9.789, 4.364], [8.215, 4.219, 0.855], [8.835, 2.828, 5.071], [6.564, 6.862, 7.549], [9.194, 0.15, 1.359], [5.685, 8.343, 1.208]], "Mg": [[4.051, 8.014, 5.013], [9.701, 4.915, 7.892], [8.899, 9.675, 6.905], [3.88, 1.35, 6.047], [6.1, 1.495, 0.92], [5.386, 6.0, 3.604], [1.207, 0.465, 7.85], [2.093, 5.438, 4.497], [3.075, 0.62, 2.713]], "O": [[9.069, 8.661, 3.001], [9.566, 0.856, 8.335], [5.077, 4.176, 4.407], [5.136, 8.377, 8.786], [8.863, 0.643, 5.319], [1.742, 4.074, 8.561], [4.492, 9.633, 6.348], [4.274, 0.385, 0.97], [9.218, 3.482, 9.143], [5.094, 6.363, 5.722], [4.12, 1.596, 4.086], [1.093, 7.149, 2.839], [6.058, 5.542, 1.554], [8.787, 6.198, 9.182], [2.196, 1.882, 6.944], [5.559, 4.897, 7.802], [4.883, 2.835, 6.734], [2.369, 9.877, 9.331], [5.762, 7.982, 3.518], [7.431, 2.401, 7.655], [0.999, 3.648, 0.91], [9.185, 6.46, 1.502], [6.901, 9.637, 7.339], [1.202, 3.844, 3.624], [9.292, 2.773, 2.461], [3.443, 6.355, 3.251], [0.645, 9.049, 6.949], [3.059, 8.969, 3.299], [8.201, 5.241, 6.353], [3.42, 4.553, 0.44], [7.86, 8.385, 0.185], [2.304, 7.302, 5.599], [6.924, 0.05, 2.024], [2.002, 7.241, 8.312], [5.32, 2.921, 2.133], [0.29, 3.656, 6.533], [0.158, 6.458, 6.618], [9.276, 6.194, 4.108], [2.823, 4.452, 6.137], [8.248, 7.888, 5.928], [2.939, 7.76, 0.949], [0.233, 8.263, 0.056], [7.917, 1.609, 0.03], [2.797, 2.125, 9.841], [5.898, 3.259, 9.911], [4.764, 0.746, 8.645], [1.294, 1.377, 2.296], [6.714, 2.076, 4.235]], "Si": [[1.377, 7.595, 6.865], [8.996, 6.483, 5.694], [8.548, 2.042, 8.776], [1.824, 3.472, 7.001], [2.645, 7.592, 2.552], [5.354, 9.641, 7.769], [9.079, 7.354, 0.061], [3.545, 0.712, 9.769], [5.297, 2.692, 3.771], [0.752, 2.919, 2.402], [2.252, 3.648, 10.055], [9.704, 7.205, 2.894]]}}, "structure_relaxed_by_dft": {"cubic_cell_side_angstrom": 10.209, "positions_angstrom": {"Al": [[4.664, 4.583, 6.172], [5.876, 3.142, 8.095], [1.993, 8.164, 9.753], [5.048, 4.241, 0.922]], "La": [[7.05, 9.765, 4.394], [8.245, 4.234, 0.852], [8.788, 2.824, 5.101], [6.509, 6.859, 7.51], [9.194, 0.133, 1.334], [5.732, 8.311, 1.218]], "Mg": [[3.988, 8.012, 5.01], [9.703, 4.904, 7.883], [8.882, 9.679, 6.919], [3.845, 1.344, 6.024], [6.078, 1.491, 0.918], [5.377, 6.007, 3.621], [1.182, 0.466, 7.857], [2.12, 5.421, 4.487], [3.065, 0.623, 2.7]], "O": [[9.075, 8.692, 3.035], [9.546, 0.841, 8.389], [5.111, 4.17, 4.403], [5.127, 8.4, 8.777], [8.863, 0.669, 5.35], [1.762, 4.074, 8.56], [4.439, 9.638, 6.346], [4.275, 0.388, 0.967], [9.187, 3.477, 9.12], [5.049, 6.369, 5.705], [4.101, 1.608, 4.069], [1.099, 7.202, 2.818], [6.063, 5.547, 1.542], [8.836, 6.156, 9.234], [2.186, 1.873, 6.954], [5.589, 4.859, 7.762], [4.873, 2.803, 6.701], [2.364, 9.887, 9.332], [5.798, 7.967, 3.484], [7.41, 2.349, 7.662], [1.007, 3.657, 0.898], [9.154, 6.488, 1.545], [6.857, 9.642, 7.273], [1.246, 3.862, 3.605], [9.305, 2.818, 2.469], [3.446, 6.373, 3.256], [0.631, 9.044, 6.972], [3.09, 8.973, 3.303], [8.191, 5.241, 6.339], [3.43, 4.57, 0.441], [7.913, 8.397, 0.143], [2.246, 7.289, 5.576], [6.926, 0.039, 2.01], [2.057, 7.256, 8.296], [5.34, 2.918, 2.132], [0.299, 3.658, 6.53], [0.134, 6.468, 6.683], [9.333, 6.221, 4.148], [2.828, 4.428, 6.127], [8.235, 7.885, 5.949], [2.963, 7.771, 0.958], [0.274, 8.236, 0.062], [7.903, 1.631, 0.055], [2.821, 2.138, 9.861], [5.884, 3.253, 9.897], [4.757, 0.768, 8.63], [1.296, 1.397, 2.282], [6.707, 2.038, 4.225]], "Si": [[1.364, 7.594, 6.875], [9.003, 6.492, 5.725], [8.523, 2.032, 8.789], [1.827, 3.465, 6.998], [2.656, 7.603, 2.554], [5.321, 9.65, 7.753], [9.117, 7.339, 0.077], [3.55, 0.713, 9.766], [5.301, 2.68, 3.765], [0.765, 2.937, 2.401], [2.266, 3.658, 10.058], [9.709, 7.235, 2.921]]}}, "run_times": ["a learned potential's quench at 7 K/ps in LAMMPS, 4 melts to a run, 4 runs (401 atoms): 3,106 to 3,146 s each on 4 vCPUs (Intel Xeon).", "a learned potential's quench of 6 small cells in LAMMPS (79 atoms): 165 s on 4 vCPUs (Intel Xeon).", "r²SCAN relaxation, 6 runs (77 to 79 atoms): 24 to 43 s each on 16 vCPUs (AMD EPYC, Intel Xeon).", "r²SCAN single point, 6 runs (77 to 79 atoms): 5 to 9 s each on 16 vCPUs (AMD EPYC, Intel Xeon).", "HSE06 single point, 6 runs (77 to 79 atoms): 11 to 27 s each on 16 vCPUs (AMD EPYC, Intel Xeon)."]}